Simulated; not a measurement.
{"material": "P-3m1 Cs₂PtC₂(10-10) on F-43m GaAs(110)", "family": "junctions of semiconductors and insulators", "design": {"substrate": "GaAs", "film": "Cs2PtC2", "fit": 1}, "method": "One abrupt interface between two stoichiometric slabs in vacuum, at 0 K, with the film strained to the substrate. Indices are on the axes of each space group's standard setting. Each crystal was relaxed beforehand in r²SCAN+rVV10 in VASP. The learned potential PET-MAD ranked its faces and endings, and with D3 chose the arrangement, and but for magnetic metals and some other magnets set the film's thinning and inner displacements and each slab's far face, which DFT holds as they are. r²SCAN+rVV10 in our DFT code (PAW, 480 eV, dipole correction) relaxed up to 6 Å on each side of the interface, and the same atoms of each slab alone, for up to three pairs of endings. The values are those of the pair with the highest work of separation less the cost of its two cuts, which is the potential's less what the bare slabs gain in DFT. Band edges are those of the unstrained bulk crystals in HSE06, plus any spin–orbit shift from r²SCAN in VASP, lined up by the atoms' potentials in each slab's middle, and followed to the interface along any field there.", "check_against_measurements": {"summary": "The valence offsets were compared with published measurements on 103 pairs, whatever face was measured, and the conduction offsets on 40, many of them derived from measured gaps. They were 0.91 and 0.93 eV off (root mean square). Half of the valence offsets were within 0.38 eV, but 19 missed by over 1 eV, and the worst by 3.9 eV. Sorted afterwards, those with a face that is said to be made neutral by a partly filled plane, or with a warning of a field, did no better than predicting no change, and those with a gap of over 6 eV were about 1.2 eV off. The work and the dipole are unchecked. About a fifth of the library was added after this comparison: most of its magnets, ordered alloys and semimetals, every crystal of over 24 atoms, and those with Pr, Nd or a noble gas.", "properties": {"valence offset": {"bar": "missed, with a mean error in a change of 0.92 eV, against a bar of 0.35 and 1.76 for predicting no change", "least_change_taken_as_resolved": "0.95 eV"}, "conduction offset": {"bar": "missed, with a mean error in a change of 0.70 eV, against a bar of 0.35 and 1.42 for predicting no change", "least_change_taken_as_resolved": "0.95 eV"}}}, "known_limit": "Our DFT code often warns that a k-mesh, which is shifted off Γ, lacks the crystal's symmetry. For 107 bulk crystals with that warning, the HSE06 gaps were within 0.1 eV of VASP's. Its effect on the slabs is untested.", "warnings": ["Nothing tests how far the two crystals would react in time, or whether this interface could be grown. Other faces, endings or oxygen contents can give very different values."], "caution": "Some of these results are doubtful; see the notes after them.", "substrate": {"formula": "GaAs", "space_group": "F-43m", "lattice_lengths_A": [5.65, 5.65, 5.65], "face": "(110)", "cells_in_the_ending": 1, "outer_planes_before_relaxing": "GaAs, GaAs at 2.0 Å", "on_the_relaxed_bare_face": "each element's outermost atom lies at a depth of 0.0 Å for As and 0.7 Å for Ga", "hse06_gap_eV": 1.31, "r2scan_rvv10_gap_without_spin_orbit_coupling_eV": 1.02, "spin_orbit_coupling_included": true, "bare_ionisation_energy_eV": 5.17, "bare_electron_affinity_eV": 3.86}, "film": {"formula": "Cs2PtC2", "space_group": "P-3m1", "lattice_lengths_A": [5.638, 5.638, 5.199], "face": "(10-10)", "cells_in_the_ending": 1, "outer_planes_before_relaxing": "Cs, PtC₂ at 1.6 Å", "on_the_relaxed_bare_face": "each element's outermost atom lies at a depth of 0.0 Å for Cs, 1.5 Å for C and 1.5 Å for Pt", "note": "The lattice lengths are the unstrained crystal's, and the bare levels the strained film's.", "hse06_gap_eV": 1.51, "r2scan_rvv10_gap_without_spin_orbit_coupling_eV": 1.31, "spin_orbit_coupling_included": true, "bare_ionisation_energy_eV": 1.89, "bare_electron_affinity_eV": 0.38}, "fit": "3 cells of Cs₂PtC₂(10-10) on 4 of GaAs(110), with [1-210] along [001], in 90.3 Å² and 171 atoms; the film is strained by +2.5% and +0.2% in the plane and −1.1% along its normal", "values": {"valence_offset_eV": 1.26, "conduction_offset_eV": 1.47, "work_of_separation_J_per_m2": 0.28, "shortest_distance_across_A": 3.69, "interface_dipole_eV": -2.02, "alignment": "staggered (type II), with the lower conduction edge in GaAs and the higher valence edge in Cs₂PtC₂"}, "standard_errors": {"valence_offset_eV": 0.2, "conduction_offset_eV": 0.2, "interface_dipole_eV": 0.2}, "definitions": {"valence_offset_eV": "The film's valence edge less the substrate's.", "conduction_offset_eV": "The film's conduction edge less the substrate's.", "work_of_separation_J_per_m2": "The energy to part the interface into two relaxed slabs, with the film still strained.", "shortest_distance_across_A": "The shortest distance between an atom of the substrate and one of the film.", "interface_dipole_eV": "How far joining raises the film's levels against the substrate's, from where a common vacuum level puts them.", "standard_errors": "Rough allowances for tied endings, a field in a slab, charge in r²SCAN's bands or a semimetal's gap on the k-mesh. They aren't statistical, and leave out the method's own error."}, "search": ["the learned potential PET-MAD, with D3's dispersion, relaxed 32 placings, and has a work of separation of 0.40 J/m² for this one", "GaAs ends, before relaxing and in one cell of its face, in GaAs, GaAs at 2.0 Å", "Cs₂PtC₂ ends, before relaxing and in one cell of its face, in Cs, PtC₂ at 1.6 Å"], "other_endings": [], "bonding": "shortest distance across 3.69 Å (Cs–As, the film's atom first); contacts within 1.17 times their covalent radii and 0.7 Å of both atoms' shortest: Cs–As 5.5 per nm² at 3.69–4.20 Å, Cs–Ga 2.2 per nm² at 4.04–4.11 Å", "structure": {"cell_A": [[0.0, 5.65, 0.0], [-15.98, 0.0, 0.0], [0.0, 0.0, 61.44]], "symbols": "Ga As Ga As Ga As Ga As Ga As Ga As Ga As Ga As Ga As Ga As Ga As Ga As Ga As Ga As Ga As Ga As Ga As Ga As Ga As Ga As Ga As Ga As Ga As Ga As Ga As Ga As Ga As Ga As Ga As Ga As Ga As Ga As Ga As Ga As Ga As Ga As Ga As Ga As Ga As Ga As Ga As Ga As Ga As Ga As Ga As Ga As Ga As Ga As Cs Pt C C Cs Cs Pt C C Cs Cs Pt C C Cs Cs Pt C C Cs Cs Pt C C Cs Cs Pt C C Cs Cs Pt C C Cs Cs Pt C C Cs Cs Pt C C Cs Cs Pt C C Cs Cs Pt C C Cs Cs Pt C C Cs Cs Pt C C Cs Cs Pt C C Cs Cs Pt C C Cs", "substrate_atoms": 96, "positions_from_the_learned_potential_A": [[-9.99, 2.42, 7.53], [-11.99, 1.23, 6.86], [-11.99, 0.01, 9.01], [-9.99, 4.25, 9.11], [-9.99, 2.81, 11.11], [-11.99, 1.39, 11.08], [-11.98, 0.0, 13.09], [-9.99, 4.24, 13.09], [-9.99, 2.82, 15.09], [-11.98, 1.41, 15.09], [-11.98, 0.0, 17.09], [-9.99, 4.24, 17.09], [-9.99, 2.82, 19.09], [-11.98, 1.41, 19.09], [-11.98, 0.0, 21.08], [-9.99, 4.24, 21.08], [-9.99, 2.82, 23.08], [-11.98, 1.41, 23.08], [-11.98, 5.64, 25.04], [-9.98, 4.23, 25.1], [-9.99, 2.86, 27.14], [-11.99, 1.44, 27.05], [-12.0, 5.26, 28.6], [-9.99, 4.11, 29.3], [-6.0, 2.42, 7.53], [-8.0, 1.23, 6.86], [-7.99, 0.01, 9.01], [-6.0, 4.25, 9.11], [-5.99, 2.81, 11.11], [-7.99, 1.39, 11.08], [-7.99, 0.0, 13.09], [-5.99, 4.24, 13.09], [-5.99, 2.82, 15.09], [-7.99, 1.41, 15.09], [-7.99, 0.0, 17.09], [-5.99, 4.24, 17.09], [-5.99, 2.82, 19.09], [-7.99, 1.41, 19.09], [-7.99, 0.0, 21.08], [-5.99, 4.24, 21.08], [-5.99, 2.82, 23.08], [-7.99, 1.41, 23.08], [-7.98, 5.64, 25.05], [-5.99, 4.22, 25.1], [-5.98, 2.85, 27.14], [-7.99, 1.44, 27.06], [-7.99, 5.27, 28.61], [-6.0, 4.09, 29.32], [-2.0, 2.42, 7.53], [-4.0, 1.23, 6.86], [-4.0, 0.01, 9.01], [-2.0, 4.25, 9.11], [-2.0, 2.81, 11.11], [-4.0, 1.39, 11.08], [-3.99, 0.0, 13.09], [-2.0, 4.24, 13.09], [-2.0, 2.82, 15.09], [-3.99, 1.41, 15.09], [-3.99, 0.0, 17.09], [-2.0, 4.24, 17.09], [-2.0, 2.82, 19.09], [-3.99, 1.41, 19.09], [-3.99, 0.0, 21.08], [-2.0, 4.24, 21.08], [-2.0, 2.82, 23.08], [-3.99, 1.41, 23.08], [-3.99, 5.64, 25.05], [-1.99, 4.22, 25.11], [-1.99, 2.84, 27.15], [-3.99, 1.42, 27.08], [-3.98, 5.22, 28.61], [-2.0, 4.05, 29.34], [-13.99, 2.42, 7.53], [-0.01, 1.23, 6.86], [-0.0, 0.01, 9.01], [-13.98, 4.25, 9.11], [-13.98, 2.81, 11.11], [-0.0, 1.39, 11.08], [-15.98, 0.0, 13.09], [-13.98, 4.24, 13.09], [-13.98, 2.82, 15.09], [0.0, 1.41, 15.09], [0.0, 0.0, 17.09], [-13.98, 4.24, 17.09], [-13.98, 2.82, 19.09], [-15.98, 1.41, 19.09], [-15.98, 0.0, 21.08], [-13.98, 4.24, 21.08], [-13.98, 2.82, 23.08], [0.0, 1.41, 23.08], [-15.98, 5.64, 25.05], [-13.98, 4.22, 25.1], [-13.99, 2.85, 27.14], [-0.0, 1.41, 27.08], [-0.0, 5.21, 28.6], [-13.97, 4.07, 29.32], [-12.5, 1.68, 54.58], [-8.99, 4.5, 53.04], [-12.28, 4.5, 53.03], [-11.01, 4.5, 53.04], [-10.17, 1.68, 51.4], [-12.61, 4.51, 49.84], [-8.74, 1.69, 48.24], [-12.04, 1.69, 48.24], [-10.77, 1.69, 48.24], [-10.19, 4.52, 46.63], [-12.61, 1.69, 45.01], [-8.74, 4.51, 43.41], [-12.04, 4.51, 43.41], [-10.77, 4.52, 43.41], [-10.19, 1.69, 41.8], [-12.61, 4.51, 40.18], [-8.74, 1.69, 38.58], [-12.04, 1.69, 38.58], [-10.77, 1.69, 38.57], [-10.2, 4.52, 36.96], [-12.66, 1.69, 35.3], [-8.7, 4.49, 33.82], [-12.01, 4.5, 33.79], [-10.73, 4.49, 33.81], [-10.18, 1.63, 32.04], [-1.85, 1.68, 54.58], [-14.31, 4.5, 53.04], [-1.63, 4.5, 53.03], [-0.36, 4.5, 53.04], [-15.5, 1.68, 51.4], [-1.96, 4.51, 49.84], [-14.07, 1.69, 48.24], [-1.38, 1.69, 48.24], [-0.12, 1.69, 48.24], [-15.51, 4.52, 46.63], [-1.96, 1.69, 45.01], [-14.07, 4.51, 43.41], [-1.38, 4.51, 43.41], [-0.12, 4.52, 43.41], [-15.51, 1.69, 41.8], [-1.96, 4.51, 40.18], [-14.07, 1.69, 38.58], [-1.38, 1.69, 38.58], [-0.12, 1.69, 38.57], [-15.52, 4.52, 36.94], [-1.97, 1.71, 35.28], [-14.03, 4.53, 33.8], [-1.35, 4.54, 33.77], [-0.08, 4.55, 33.78], [-15.52, 1.78, 31.92], [-7.18, 1.68, 54.58], [-3.66, 4.5, 53.04], [-6.96, 4.5, 53.03], [-5.68, 4.5, 53.04], [-4.84, 1.68, 51.4], [-7.28, 4.51, 49.84], [-3.41, 1.69, 48.24], [-6.71, 1.69, 48.24], [-5.45, 1.69, 48.24], [-4.86, 4.52, 46.63], [-7.28, 1.69, 45.01], [-3.41, 4.51, 43.41], [-6.71, 4.51, 43.41], [-5.45, 4.52, 43.41], [-4.86, 1.69, 41.8], [-7.28, 4.51, 40.18], [-3.41, 1.69, 38.58], [-6.71, 1.69, 38.58], [-5.45, 1.69, 38.57], [-4.86, 4.51, 36.95], [-7.29, 1.68, 35.29], [-3.38, 4.53, 33.79], [-6.68, 4.51, 33.79], [-5.4, 4.52, 33.79], [-4.76, 1.73, 31.95]], "relaxed_positions_A": [[-9.99, 2.42, 7.53], [-11.99, 1.23, 6.86], [-11.99, 0.01, 9.01], [-9.99, 4.25, 9.11], [-9.99, 2.81, 11.11], [-11.99, 1.39, 11.08], [-11.98, 0.0, 13.09], [-9.99, 4.24, 13.09], [-9.99, 2.82, 15.09], [-11.98, 1.41, 15.09], [-11.98, 0.0, 17.09], [-9.99, 4.24, 17.09], [-9.99, 2.82, 19.09], [-11.98, 1.41, 19.09], [-11.98, 0.0, 21.08], [-9.99, 4.24, 21.08], [-9.99, 2.82, 23.08], [-11.98, 1.41, 23.08], [-11.99, 5.63, 25.06], [-9.99, 4.22, 25.1], [-9.99, 2.86, 27.16], [-11.99, 1.43, 27.06], [-12.0, 5.22, 28.59], [-9.99, 4.1, 29.31], [-6.0, 2.42, 7.53], [-8.0, 1.23, 6.86], [-7.99, 0.01, 9.01], [-6.0, 4.25, 9.11], [-5.99, 2.81, 11.11], [-7.99, 1.39, 11.08], [-7.99, 0.0, 13.09], [-5.99, 4.24, 13.09], [-5.99, 2.82, 15.09], [-7.99, 1.41, 15.09], [-7.99, 0.0, 17.09], [-5.99, 4.24, 17.09], [-5.99, 2.82, 19.09], [-7.99, 1.41, 19.09], [-7.99, 0.0, 21.08], [-5.99, 4.24, 21.08], [-5.99, 2.82, 23.08], [-7.99, 1.41, 23.08], [-7.99, 5.64, 25.06], [-5.99, 4.22, 25.1], [-5.98, 2.86, 27.16], [-7.99, 1.43, 27.06], [-7.98, 5.23, 28.59], [-6.0, 4.08, 29.32], [-2.0, 2.42, 7.53], [-4.0, 1.23, 6.86], [-4.0, 0.01, 9.01], [-2.0, 4.25, 9.11], [-2.0, 2.81, 11.11], [-4.0, 1.39, 11.08], [-3.99, 0.0, 13.09], [-2.0, 4.24, 13.09], [-2.0, 2.82, 15.09], [-3.99, 1.41, 15.09], [-3.99, 0.0, 17.09], [-2.0, 4.24, 17.09], [-2.0, 2.82, 19.09], [-3.99, 1.41, 19.09], [-3.99, 0.0, 21.08], [-2.0, 4.24, 21.08], [-2.0, 2.82, 23.08], [-3.99, 1.41, 23.08], [-3.99, 5.63, 25.06], [-2.0, 4.21, 25.11], [-1.99, 2.85, 27.18], [-3.99, 1.41, 27.08], [-3.98, 5.18, 28.58], [-2.0, 4.04, 29.36], [-13.99, 2.42, 7.53], [-0.01, 1.23, 6.86], [-0.0, 0.01, 9.01], [-13.98, 4.25, 9.11], [-13.98, 2.81, 11.11], [-0.0, 1.39, 11.08], [-15.98, 0.0, 13.09], [-13.98, 4.24, 13.09], [-13.98, 2.82, 15.09], [0.0, 1.41, 15.09], [0.0, 0.0, 17.09], [-13.98, 4.24, 17.09], [-13.98, 2.82, 19.09], [-15.98, 1.41, 19.09], [-15.98, 0.0, 21.08], [-13.98, 4.24, 21.08], [-13.98, 2.82, 23.08], [0.0, 1.41, 23.08], [-15.98, 5.63, 25.06], [-13.99, 4.21, 25.11], [-13.99, 2.85, 27.17], [-0.0, 1.4, 27.08], [-0.01, 5.16, 28.58], [-13.97, 4.06, 29.34], [-12.51, 1.68, 54.52], [-8.99, 4.5, 52.98], [-12.29, 4.5, 52.97], [-11.02, 4.5, 52.98], [-10.18, 1.68, 51.34], [-12.61, 4.51, 49.78], [-8.75, 1.69, 48.18], [-12.04, 1.69, 48.18], [-10.78, 1.69, 48.18], [-10.19, 4.52, 46.57], [-12.61, 1.69, 44.95], [-8.75, 4.51, 43.35], [-12.04, 4.51, 43.35], [-10.78, 4.52, 43.34], [-10.19, 1.69, 41.74], [-12.61, 4.51, 40.12], [-8.75, 1.69, 38.52], [-12.04, 1.69, 38.52], [-10.78, 1.69, 38.51], [-10.18, 4.51, 36.92], [-12.64, 1.69, 35.29], [-8.68, 4.49, 33.69], [-11.98, 4.5, 33.68], [-10.7, 4.48, 33.7], [-10.29, 1.62, 32.03], [-1.86, 1.68, 54.52], [-14.32, 4.5, 52.98], [-1.64, 4.5, 52.97], [-0.36, 4.5, 52.98], [-15.5, 1.68, 51.34], [-1.96, 4.51, 49.78], [-14.07, 1.69, 48.18], [-1.39, 1.69, 48.18], [-0.13, 1.69, 48.18], [-15.52, 4.52, 46.57], [-1.96, 1.69, 44.95], [-14.07, 4.51, 43.35], [-1.39, 4.51, 43.35], [-0.13, 4.52, 43.34], [-15.52, 1.69, 41.74], [-1.96, 4.51, 40.12], [-14.07, 1.69, 38.52], [-1.39, 1.69, 38.52], [-0.13, 1.69, 38.51], [-15.51, 4.52, 36.91], [-1.95, 1.7, 35.29], [-14.01, 4.53, 33.68], [-1.33, 4.54, 33.67], [-0.05, 4.54, 33.68], [-15.62, 1.75, 31.93], [-7.18, 1.68, 54.52], [-3.67, 4.5, 52.98], [-6.96, 4.5, 52.97], [-5.69, 4.5, 52.98], [-4.85, 1.68, 51.34], [-7.29, 4.51, 49.78], [-3.42, 1.69, 48.18], [-6.72, 1.69, 48.18], [-5.45, 1.69, 48.18], [-4.87, 4.52, 46.57], [-7.29, 1.69, 44.95], [-3.42, 4.51, 43.35], [-6.72, 4.51, 43.35], [-5.45, 4.52, 43.34], [-4.87, 1.69, 41.74], [-7.29, 4.51, 40.12], [-3.42, 1.69, 38.52], [-6.72, 1.69, 38.52], [-5.45, 1.69, 38.51], [-4.86, 4.51, 36.91], [-7.28, 1.68, 35.27], [-3.35, 4.53, 33.68], [-6.65, 4.5, 33.67], [-5.38, 4.51, 33.68], [-4.81, 1.71, 31.97]], "largest_force_eV_per_A": 0.023}, "notes_on_the_results": {"warnings": ["The slab of Cs₂PtC₂ carries a field, by which its levels are put 0.13 eV higher at the interface than in its middle. The values are less sure for that.", "In r²SCAN's narrower gaps the two crystals' bands overlap, so charge that passes between them may make the offsets too small."]}, "run_times": ["structure search with the learned potential PET-MAD and D3 (171 atoms): 245 s on 16 vCPUs (Intel Xeon).", "r²SCAN+rVV10 potentials and edges of a bulk crystal in our DFT code, 2 runs (2 to 5 atoms): 6 to 9 s each on 16 vCPUs (AMD EPYC, Intel Xeon).", "HSE06 band edges of a bulk crystal in our DFT code, 2 runs (2 to 5 atoms): 8 to 11 s each on 16 vCPUs (AMD EPYC, Intel Xeon).", "r²SCAN+rVV10 relaxation of a slab in our DFT code, 3 runs (75 to 171 atoms): 111 to 2,648 s each on 16 vCPUs (AMD EPYC).", "r²SCAN+rVV10 single point of a slab in our DFT code, 3 runs (75 to 171 atoms): 55 to 591 s each on 16 vCPUs (AMD EPYC)."]}